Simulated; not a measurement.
{"series": "Ordered monolayers: R = ethyl; bare Mo(110); 4.77 molecules per nm²", "what_changes": "the head", "about": "These values are gathered from the members' own records, and the series may have further members that aren't given here. A pair of members is compared in the methods that have both. The methods disagree on it if two put it in opposite orders, each by more than any stated margin, and it's otherwise too close to tell if one is within that margin. Signs are counted likewise. A percentage is null where the mean size is within the margin. Agreement between methods doesn't show that they're right.", "quantities": [{"quantity": "the energy of the equation, per molecule, in eV", "methods_and_checks": ["Plane-wave PAW DFT in VASP 6.6.1, at 0 K with no vibrations. rev-vdW-DF2 relaxed the structures, and r²SCAN+rVV10, optB88-vdW and BEEF-vdW are single points on those. These calculations missed our marks against measured monolayers, as their changes of work function are off by 69 to 87%, mostly too negative, and their energies are unchecked. A second, harder search of 55 random layers found a packing over 0.1 eV lower for 3 of them, by up to 0.3 eV (16%). It moved their changes of work function, which depend strongly on the packing, by about 0.14 eV (12%) on average, and by up to 1.6 eV."], "members": [{"member": "R–COOH → RCOO* + ½ H₂", "note": "A carboxylate has bent over, and binds through its carbon too, with two single C–O bonds. Its dipole is unlike the upright form's.", "rev-vdW-DF2": -2.39, "r²SCAN+rVV10": -2.53, "optB88-vdW": -2.47, "BEEF-vdW": -1.76}, {"member": "R–PO(OH)₂ → RPO₃H* + ½ H₂", "rev-vdW-DF2": -2.94, "r²SCAN+rVV10": -3.18, "optB88-vdW": -3.11, "BEEF-vdW": -2.35}, {"member": "R–SH → RS* + ½ H₂", "rev-vdW-DF2": -2.55, "r²SCAN+rVV10": -2.74, "optB88-vdW": -2.53, "BEEF-vdW": -2.21}], "agreement": {"margin": 0.1, "all methods": {"on_each_member's_sign": {"agree": 3, "disagree": 0}, "on_each_pair's_order": {"agree": 2, "disagree": 0, "too_close_to_tell": 1}}, "r²SCAN+rVV10 against rev-vdW-DF2": {"on_each_member's_sign": {"agree": 3, "disagree": 0}, "on_each_pair's_order": {"agree": 3, "disagree": 0}, "mean_difference": -0.19, "mean_absolute_difference_as_percent_of_the_mean_size": 7.2, "mean_absolute_difference_in_changes_between_members_as_percent_of_their_mean_size": 18.2}, "optB88-vdW against rev-vdW-DF2": {"on_each_member's_sign": {"agree": 3, "disagree": 0}, "on_each_pair's_order": {"agree": 2, "disagree": 0, "too_close_to_tell": 1}, "mean_difference": -0.0767, "mean_absolute_difference_as_percent_of_the_mean_size": 3.4, "mean_absolute_difference_in_changes_between_members_as_percent_of_their_mean_size": 34.5}, "BEEF-vdW against rev-vdW-DF2": {"on_each_member's_sign": {"agree": 3, "disagree": 0}, "on_each_pair's_order": {"agree": 3, "disagree": 0}, "mean_difference": 0.52, "mean_absolute_difference_as_percent_of_the_mean_size": 19.8, "mean_absolute_difference_in_changes_between_members_as_percent_of_their_mean_size": 52.7}}}, {"quantity": "the change of work function, in eV", "methods_and_checks": ["Plane-wave PAW DFT in VASP 6.6.1, at 0 K with no vibrations. rev-vdW-DF2 relaxed the structures, and r²SCAN+rVV10, optB88-vdW and BEEF-vdW are single points on those. These calculations missed our marks against measured monolayers, as their changes of work function are off by 69 to 87%, mostly too negative, and their energies are unchecked. A second, harder search of 55 random layers found a packing over 0.1 eV lower for 3 of them, by up to 0.3 eV (16%). It moved their changes of work function, which depend strongly on the packing, by about 0.14 eV (12%) on average, and by up to 1.6 eV."], "members": [{"member": "R–COOH → RCOO* + ½ H₂", "note": "A carboxylate has bent over, and binds through its carbon too, with two single C–O bonds. Its dipole is unlike the upright form's.", "rev-vdW-DF2": -0.94, "r²SCAN+rVV10": -0.97, "optB88-vdW": -0.86, "BEEF-vdW": -0.75}, {"member": "R–PO(OH)₂ → RPO₃H* + ½ H₂", "rev-vdW-DF2": -2.77, "r²SCAN+rVV10": -2.83, "optB88-vdW": -2.73, "BEEF-vdW": -2.58}, {"member": "R–SH → RS* + ½ H₂", "rev-vdW-DF2": -2.09, "r²SCAN+rVV10": -2.18, "optB88-vdW": -2.04, "BEEF-vdW": -1.89}], "agreement": {"margin": 0.3, "all methods": {"on_each_member's_sign": {"agree": 3, "disagree": 0}, "on_each_pair's_order": {"agree": 3, "disagree": 0}}, "r²SCAN+rVV10 against rev-vdW-DF2": {"on_each_member's_sign": {"agree": 3, "disagree": 0}, "on_each_pair's_order": {"agree": 3, "disagree": 0}, "mean_difference": -0.06, "mean_absolute_difference_as_percent_of_the_mean_size": 3.1, "mean_absolute_difference_in_changes_between_members_as_percent_of_their_mean_size": 3.3}, "optB88-vdW against rev-vdW-DF2": {"on_each_member's_sign": {"agree": 3, "disagree": 0}, "on_each_pair's_order": {"agree": 3, "disagree": 0}, "mean_difference": 0.0567, "mean_absolute_difference_as_percent_of_the_mean_size": 2.9, "mean_absolute_difference_in_changes_between_members_as_percent_of_their_mean_size": 2.2}, "BEEF-vdW against rev-vdW-DF2": {"on_each_member's_sign": {"agree": 3, "disagree": 0}, "on_each_pair's_order": {"agree": 3, "disagree": 0}, "mean_difference": 0.193, "mean_absolute_difference_as_percent_of_the_mean_size": 10.0, "mean_absolute_difference_in_changes_between_members_as_percent_of_their_mean_size": 0.5}}}]}